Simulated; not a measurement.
{"formula": "Sc4MgRu3", "space_group": "P4/mmm", "property": "plasma frequency and Fermi velocity", "method": {"name": "r²SCAN", "program": "The DFT code and BoltzTraP2 26.3.1", "known_error": "In our tests on 28 metals, its plasma frequencies missed the measured ones by 13% in the median and were mostly too high, most of all in the magnets Fe and FeSn, at 1.7 and 2.6 times the measured."}, "notes": ["BoltzTraP2 interpolated the bands from 2205 irreducible k-points. The sums over the Fermi surface are at 300 K, without spin–orbit coupling. The plasma frequency is Drude's, unscreened. All electrons are taken to have one mean free path λ, which isn't calculated. Correlations that make electrons heavier are left out."], "values": {"plasma_frequency_eV": 5.12, "rms_fermi_velocity_1e5_m_per_s": 5.27, "resistivity_times_mean_free_path_1e-16_ohm_m2": 10.6, "lowest_plasma_frequency_eV": 4.81, "highest_plasma_frequency_eV": 5.7, "resistivity_times_mean_free_path_along_best_axis_1e-16_ohm_m2": 8.97, "resistivity_times_mean_free_path_along_worst_axis_1e-16_ohm_m2": 11.6}, "structure": {"cell": {"a": 3.229, "c": 13.993}, "sites": [["Sc", "2g", 0, 0, 0.1669], ["Sc", "2g", 0, 0, 0.3878], ["Mg", "1c", 0.5, 0.5, 0], ["Ru", "1d", 0.5, 0.5, 0.5], ["Ru", "2h", 0.5, 0.5, 0.2683]], "relaxed_in": "r²SCAN", "starting_structure": "a guess, made by putting other elements into another crystal's structure, and relaxing or resizing it with learned potentials"}, "ground_state": {"method": "r²SCAN", "program": "dft", "energy_above_hull_meV_per_atom": 0, "magnetic_order": "none"}, "notes_on_the_results": {"notes": ["The plasma frequency is 4.81 eV in the ab plane and 5.70 along c, with a root mean square of 5.12. On their own k-mesh, these sums have 0.66 states per eV and atom at the Fermi level.", "The resistivity times λ is 11.6 × 10⁻¹⁶ Ω m² in the ab plane and 8.97 along c, with a harmonic mean of 10.6."]}, "run_times": {"this_property": ["r²SCAN single point with band energies, 2 runs (8 atoms, 288 k-points): 16 s (bands at 144 k-points) and 18 s (bands at 63 k-points) on 4 vCPUs (AMD EPYC).", "r²SCAN single point with band energies, 8 runs (8 atoms, 288 k-points): from 9 s (bands at 320 k-points) to 23 s (bands at 1,102 k-points) on 16 vCPUs (AMD EPYC), summing to 2.0 min.", "BoltzTraP2, band interpolation and Boltzmann transport, 5 runs (8 atoms, 9 bands): from 8 s (63 irreducible k-points) to 39 s (2,205 irreducible k-points) on 4 vCPUs (Intel Xeon), summing to 77 s.", "Together these used 40 vCPU-minutes."]}}